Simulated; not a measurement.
{"material": "I4₁/amd HfSiO₄(101) on P-4m2 CdZnTe₂(100) [zincblende (110)]", "family": "junctions of semiconductors and insulators", "design": {"substrate": "CdZnTe2", "film": "HfSiO4", "fit": 1}, "method": "One abrupt interface between two stoichiometric slabs in vacuum, at 0 K, with the film strained to the substrate. Indices are on the axes of each space group's standard setting. Each crystal was relaxed beforehand in r²SCAN+rVV10 in VASP. The learned potential PET-MAD ranked its faces and endings, and with D3 chose the arrangement, and but for magnetic metals and some other magnets set the film's thinning and inner displacements and each slab's far face, which DFT holds as they are. r²SCAN+rVV10 in our DFT code (PAW, 480 eV, dipole correction) relaxed up to 6 Å on each side of the interface, and the same atoms of each slab alone, for up to three pairs of endings. The values are those of the pair with the highest work of separation less the cost of its two cuts, which is the potential's less what the bare slabs gain in DFT. Band edges are those of the unstrained bulk crystals in HSE06, plus any spin–orbit shift from r²SCAN in VASP, lined up by the atoms' potentials in each slab's middle, and followed to the interface along any field there.", "check_against_measurements": {"summary": "The valence offsets were compared with published measurements on 103 pairs, whatever face was measured, and the conduction offsets on 40, many of them derived from measured gaps. They were 0.91 and 0.93 eV off (root mean square). Half of the valence offsets were within 0.38 eV, but 19 missed by over 1 eV, and the worst by 3.9 eV. Sorted afterwards, those with a face that is said to be made neutral by a partly filled plane, or with a warning of a field, did no better than predicting no change, and those with a gap of over 6 eV were about 1.2 eV off. The work and the dipole are unchecked. About a fifth of the library was added after this comparison: most of its magnets, ordered alloys and semimetals, every crystal of over 24 atoms, and those with Pr, Nd or a noble gas.", "properties": {"valence offset": {"bar": "missed, with a mean error in a change of 0.92 eV, against a bar of 0.35 and 1.76 for predicting no change", "least_change_taken_as_resolved": "0.95 eV"}, "conduction offset": {"bar": "missed, with a mean error in a change of 0.70 eV, against a bar of 0.35 and 1.42 for predicting no change", "least_change_taken_as_resolved": "0.95 eV"}}}, "warnings": ["Under this face, CdZnTe₂'s ordered cell has planes with unlike shares of Cd and Zn, where a random alloy's are alike. So its bare levels and the values belong to this ordering and ending, and needn't be the alloy's.", "CdZnTe₂ is a small ordered cell, which stands for a crystal whose mixed atoms are usually disordered. Its gap and band edges may differ from a random one's by a few tenths of an eV.", "Nothing tests how far the two crystals would react in time, or whether this interface could be grown. Other faces, endings or oxygen contents can give very different values."], "substrate": {"formula": "CdZnTe2", "space_group": "P-4m2", "lattice_lengths_A": [4.431, 4.431, 6.381], "face": "(100)", "cells_in_the_ending": 1, "outer_planes_before_relaxing": "CdTe, ZnTe at 2.2 Å", "on_the_relaxed_bare_face": "each element's outermost atom lies at a depth of 0.0 Å for Te, 0.7 Å for Cd and 2.3 Å for Zn", "hse06_gap_eV": 1.53, "r2scan_rvv10_gap_without_spin_orbit_coupling_eV": 1.36, "spin_orbit_coupling_included": true, "bare_ionisation_energy_eV": 5.32, "bare_electron_affinity_eV": 3.79}, "film": {"formula": "HfSiO4", "space_group": "I4_1/amd", "lattice_lengths_A": [6.557, 6.557, 5.963], "face": "(101)", "cells_in_the_ending": 1, "outer_planes_before_relaxing": "Hf, O₃ at 0.4 Å, SiO at 1.1 Å, SiO at 2.2 Å", "on_the_relaxed_bare_face": "each element's outermost atom lies at a depth of 0.0 Å for O, 0.2 Å for Hf and 0.8 Å for Si", "note": "The lattice lengths are the unstrained crystal's, and the bare levels the strained film's.", "hse06_gap_eV": 7.29, "r2scan_rvv10_gap_without_spin_orbit_coupling_eV": 6.06, "spin_orbit_coupling_included": true, "bare_ionisation_energy_eV": 7.42, "bare_electron_affinity_eV": 0.13}, "fit": "2 cells of HfSiO₄(101) on 2 of CdZnTe₂(100), with [010] along [001], in 56.5 Å² and 160 atoms; the film is strained by +0.0% and −2.7% in the plane and +0.9% along its normal", "values": {"valence_offset_eV": -2.84, "conduction_offset_eV": 2.92, "work_of_separation_J_per_m2": 0.52, "shortest_distance_across_A": 2.38, "interface_dipole_eV": -0.74, "alignment": "straddling (type I), with the lower conduction edge in CdZnTe₂ and the higher valence edge in CdZnTe₂"}, "standard_errors": {}, "definitions": {"valence_offset_eV": "The film's valence edge less the substrate's.", "conduction_offset_eV": "The film's conduction edge less the substrate's.", "work_of_separation_J_per_m2": "The energy to part the interface into two relaxed slabs, with the film still strained.", "shortest_distance_across_A": "The shortest distance between an atom of the substrate and one of the film.", "interface_dipole_eV": "How far joining raises the film's levels against the substrate's, from where a common vacuum level puts them."}, "search": ["the learned potential PET-MAD, with D3's dispersion, relaxed 32 placings of 2 pairs of endings, and has a work of separation of 0.52 J/m² for this one", "CdZnTe₂ ends, before relaxing and in one cell of its face, in CdTe, ZnTe at 2.2 Å", "HfSiO₄ ends, before relaxing and in one cell of its face, in Hf, O₃ at 0.4 Å, SiO at 1.1 Å, SiO at 2.2 Å", "CdZnTe₂'s indices are on its ordered cell's axes, and its (100) is the (110) face of its parent zincblende"], "other_endings": ["in the same DFT with CdZnTe₂ ending in ZnTe, CdTe at 2.2 Å, which ranks 0.06 J/m² behind: valence offset −2.49 eV, conduction offset +3.27 eV, dipole −0.49 eV and work of separation 0.45 J/m², with a bare ionisation energy of 5.42 eV for CdZnTe₂ and O–Zn nearest across (its joined cell's furthest atom, of Zn, moved 0.88 Å)"], "bonding": "shortest distance across 2.38 Å (O–Cd, the film's atom first); contacts within 1.17 times their covalent radii and 0.7 Å of both atoms' shortest: O–Cd 3.5 per nm² at 2.38–2.40 Å, Hf–Te 3.5 per nm² at 3.02–3.62 Å", "structure": {"cell_A": [[0.0, 6.381, 0.0], [-8.861, 0.0, 0.0], [0.0, 0.0, 57.6]], "symbols": "Zn Te Cd Te Zn Te Cd Te Zn Te Cd Te Zn Te Cd Te Zn Te Cd Te Zn Te Cd Te Zn Te Cd Te Zn Te Cd Te Zn Te Cd Te Zn Te Cd Te Hf O O O O Si Si O O O O Hf Hf O O O O Si Si O O O O Hf Hf O O O O Si Si O O O O Hf Hf O O O O Si Si O O O O Hf Hf O O O O Si Si O O O O Hf Hf O O O O Si Si O O O O Hf Hf O O O O Si Si O O O O Hf Hf O O O O Si Si O O O O Hf Hf O O O O Si Si O O O O Hf Hf O O O O Si Si O O O O Hf", "substrate_atoms": 40, "positions_from_the_learned_potential_A": [[-2.22, 2.78, 7.92], [-4.43, 1.64, 7.13], [-4.43, 0.09, 9.47], [-2.22, 4.72, 9.64], [-2.22, 3.19, 11.8], [-4.43, 1.73, 11.8], [-4.43, 0.0, 14.01], [-2.22, 4.65, 14.01], [-2.22, 3.19, 16.23], [-4.43, 1.73, 16.23], [-4.43, 0.0, 18.44], [-2.22, 4.65, 18.44], [-2.22, 3.19, 20.66], [-4.43, 1.73, 20.66], [-4.46, 0.15, 23.01], [-2.27, 4.75, 22.76], [-2.21, 3.33, 24.94], [-4.39, 1.76, 25.33], [-4.3, 5.91, 27.22], [-2.01, 4.44, 27.23], [-6.65, 2.78, 7.92], [-0.0, 1.64, 7.13], [-8.86, 0.09, 9.47], [-6.65, 4.72, 9.64], [-6.65, 3.19, 11.8], [0.0, 1.73, 11.8], [0.0, 0.0, 14.01], [-6.65, 4.65, 14.01], [-6.65, 3.19, 16.23], [0.0, 1.73, 16.23], [0.0, 0.0, 18.44], [-6.65, 4.65, 18.44], [-6.65, 3.19, 20.66], [0.0, 1.73, 20.66], [-8.81, 6.31, 22.85], [-6.57, 4.65, 22.86], [-6.65, 3.18, 25.08], [-0.03, 1.81, 24.94], [-0.21, 0.25, 27.16], [-6.82, 4.85, 27.09], [-0.54, 1.88, 50.24], [-0.26, 6.33, 50.46], [-0.26, 3.82, 50.47], [-7.36, 1.88, 49.95], [-2.45, 1.89, 49.58], [-4.11, 1.88, 49.67], [-7.47, 1.88, 48.38], [-0.26, 1.89, 48.22], [-4.29, 1.88, 47.99], [-6.79, 0.69, 47.54], [-6.78, 3.07, 47.55], [-2.13, 1.88, 47.24], [-5.5, 1.88, 46.19], [-0.81, 3.07, 45.82], [-0.79, 0.69, 45.82], [-3.31, 1.88, 45.56], [-7.32, 1.9, 45.05], [-0.06, 1.88, 45.02], [-3.51, 1.88, 43.95], [-5.12, 1.86, 43.92], [-0.26, 1.87, 43.42], [-7.24, 3.89, 43.11], [-7.22, 6.26, 43.13], [-6.91, 1.88, 42.81], [-1.51, 1.88, 41.71], [-5.62, 3.06, 41.41], [-5.63, 0.69, 41.4], [-8.16, 1.88, 41.11], [-3.31, 1.9, 40.6], [-4.91, 1.88, 40.57], [-8.36, 1.88, 39.5], [-1.11, 1.86, 39.47], [-5.11, 1.87, 38.97], [-7.66, 0.7, 38.66], [-7.64, 3.07, 38.68], [-2.9, 1.88, 38.36], [-6.36, 1.88, 37.26], [-1.61, 3.06, 36.96], [-1.62, 0.69, 36.95], [-4.15, 1.88, 36.66], [-8.16, 1.9, 36.15], [-0.9, 1.88, 36.12], [-4.35, 1.88, 35.05], [-5.96, 1.86, 35.02], [-1.07, 1.88, 34.51], [-8.04, 3.89, 34.24], [-8.04, 6.27, 34.26], [-7.76, 1.89, 33.9], [-2.28, 1.86, 32.84], [-6.48, 3.1, 32.52], [-6.46, 0.72, 32.54], [-0.12, 1.76, 32.08], [-4.14, 1.9, 31.82], [-5.8, 1.91, 31.69], [-0.32, 1.78, 30.43], [-1.97, 1.84, 30.48], [-5.9, 1.9, 30.11], [-8.67, 0.58, 29.46], [-8.51, 3.04, 29.74], [-3.87, 1.99, 29.8], [-4.97, 5.07, 50.24], [-4.69, 3.14, 50.46], [-4.69, 0.62, 50.47], [-2.92, 5.07, 49.95], [-6.88, 5.08, 49.58], [-8.54, 5.07, 49.67], [-3.03, 5.07, 48.38], [-4.69, 5.08, 48.22], [-8.72, 5.07, 47.99], [-2.36, 3.88, 47.54], [-2.35, 6.26, 47.55], [-6.56, 5.07, 47.24], [-1.07, 5.07, 46.19], [-5.24, 6.26, 45.82], [-5.22, 3.88, 45.82], [-7.74, 5.07, 45.56], [-2.89, 5.1, 45.05], [-4.5, 5.07, 45.02], [-7.94, 5.07, 43.95], [-0.69, 5.05, 43.92], [-4.69, 5.06, 43.42], [-2.81, 0.7, 43.11], [-2.79, 3.07, 43.13], [-2.48, 5.07, 42.81], [-5.94, 5.07, 41.71], [-1.19, 6.25, 41.41], [-1.2, 3.88, 41.4], [-3.73, 5.07, 41.11], [-7.74, 5.1, 40.6], [-0.48, 5.07, 40.57], [-3.93, 5.07, 39.5], [-5.54, 5.05, 39.47], [-0.68, 5.06, 38.97], [-3.23, 3.89, 38.66], [-3.21, 6.26, 38.68], [-7.33, 5.07, 38.36], [-1.93, 5.07, 37.26], [-6.04, 6.25, 36.96], [-6.05, 3.88, 36.95], [-8.58, 5.07, 36.66], [-3.73, 5.1, 36.15], [-5.33, 5.07, 36.12], [-8.78, 5.07, 35.05], [-1.53, 5.05, 35.02], [-5.5, 5.07, 34.51], [-3.6, 0.7, 34.24], [-3.62, 3.07, 34.24], [-3.32, 5.07, 33.9], [-6.72, 5.1, 32.84], [-2.05, 6.24, 32.53], [-2.02, 3.85, 32.54], [-4.52, 5.15, 32.09], [-8.55, 5.09, 31.83], [-1.33, 5.05, 31.71], [-4.76, 5.16, 30.46], [-6.4, 5.16, 30.56], [-1.45, 5.02, 30.15], [-4.17, 3.9, 29.68], [-4.17, 6.38, 29.53], [-8.26, 4.96, 29.74]], "relaxed_positions_A": [[-2.22, 2.78, 7.92], [-4.43, 1.64, 7.13], [-4.43, 0.09, 9.47], [-2.22, 4.72, 9.64], [-2.22, 3.19, 11.8], [-4.43, 1.73, 11.8], [-4.43, 0.0, 14.01], [-2.22, 4.65, 14.01], [-2.22, 3.19, 16.23], [-4.43, 1.73, 16.23], [-4.43, 0.0, 18.44], [-2.22, 4.65, 18.44], [-2.22, 3.19, 20.66], [-4.43, 1.73, 20.66], [-4.46, 0.17, 23.01], [-2.28, 4.76, 22.76], [-2.2, 3.33, 24.93], [-4.37, 1.76, 25.36], [-4.27, 5.87, 27.22], [-1.96, 4.44, 27.23], [-6.65, 2.78, 7.92], [-0.0, 1.64, 7.13], [-8.86, 0.09, 9.47], [-6.65, 4.72, 9.64], [-6.65, 3.19, 11.8], [0.0, 1.73, 11.8], [0.0, 0.0, 14.01], [-6.65, 4.65, 14.01], [-6.65, 3.19, 16.23], [0.0, 1.73, 16.23], [0.0, 0.0, 18.44], [-6.65, 4.65, 18.44], [-6.65, 3.19, 20.66], [0.0, 1.73, 20.66], [-8.8, 6.29, 22.83], [-6.55, 4.65, 22.86], [-6.64, 3.17, 25.07], [-0.02, 1.81, 24.91], [-0.15, 0.24, 27.12], [-6.79, 4.81, 27.13], [-0.55, 1.89, 50.26], [-0.28, 6.34, 50.48], [-0.27, 3.82, 50.49], [-7.37, 1.88, 49.96], [-2.47, 1.89, 49.6], [-4.12, 1.89, 49.68], [-7.48, 1.89, 48.39], [-0.27, 1.89, 48.24], [-4.3, 1.88, 48.01], [-6.8, 0.69, 47.55], [-6.79, 3.08, 47.56], [-2.15, 1.88, 47.26], [-5.52, 1.88, 46.21], [-0.82, 3.07, 45.84], [-0.81, 0.69, 45.84], [-3.32, 1.89, 45.58], [-7.33, 1.91, 45.07], [-0.08, 1.88, 45.04], [-3.52, 1.89, 43.97], [-5.13, 1.87, 43.94], [-0.28, 1.88, 43.43], [-7.25, 3.89, 43.12], [-7.23, 6.27, 43.15], [-6.93, 1.89, 42.83], [-1.52, 1.88, 41.73], [-5.63, 3.07, 41.43], [-5.64, 0.69, 41.41], [-8.17, 1.89, 41.13], [-3.32, 1.91, 40.62], [-4.93, 1.88, 40.59], [-8.37, 1.89, 39.52], [-1.12, 1.87, 39.49], [-5.13, 1.88, 38.98], [-7.67, 0.7, 38.67], [-7.65, 3.08, 38.7], [-2.92, 1.89, 38.38], [-6.37, 1.88, 37.28], [-1.62, 3.07, 36.98], [-1.63, 0.69, 36.96], [-4.16, 1.89, 36.68], [-8.17, 1.91, 36.17], [-0.92, 1.88, 36.14], [-4.36, 1.89, 35.07], [-5.97, 1.87, 35.04], [-1.09, 1.88, 34.52], [-8.05, 3.89, 34.26], [-8.05, 6.27, 34.28], [-7.77, 1.89, 33.91], [-2.3, 1.86, 32.86], [-6.49, 3.1, 32.54], [-6.47, 0.72, 32.57], [-0.13, 1.76, 32.09], [-4.15, 1.91, 31.83], [-5.8, 1.91, 31.71], [-0.34, 1.79, 30.44], [-1.99, 1.85, 30.5], [-5.91, 1.89, 30.13], [-8.69, 0.59, 29.47], [-8.52, 3.06, 29.77], [-3.88, 1.98, 29.8], [-4.98, 5.08, 50.26], [-4.71, 3.15, 50.48], [-4.7, 0.63, 50.49], [-2.94, 5.08, 49.96], [-6.9, 5.08, 49.6], [-8.55, 5.08, 49.68], [-3.05, 5.08, 48.39], [-4.7, 5.08, 48.24], [-8.73, 5.07, 48.01], [-2.37, 3.88, 47.55], [-2.36, 6.27, 47.56], [-6.58, 5.07, 47.26], [-1.08, 5.07, 46.21], [-5.25, 6.26, 45.84], [-5.24, 3.88, 45.84], [-7.75, 5.08, 45.58], [-2.9, 5.1, 45.07], [-4.51, 5.07, 45.04], [-7.95, 5.08, 43.97], [-0.7, 5.06, 43.94], [-4.71, 5.07, 43.43], [-2.82, 0.7, 43.12], [-2.8, 3.08, 43.15], [-2.5, 5.08, 42.83], [-5.95, 5.07, 41.73], [-1.2, 6.26, 41.43], [-1.21, 3.88, 41.41], [-3.74, 5.08, 41.13], [-7.75, 5.1, 40.62], [-0.5, 5.07, 40.59], [-3.94, 5.08, 39.52], [-5.55, 5.06, 39.49], [-0.69, 5.07, 38.98], [-3.24, 3.89, 38.67], [-3.22, 6.27, 38.7], [-7.35, 5.08, 38.38], [-1.94, 5.07, 37.28], [-6.05, 6.26, 36.98], [-6.06, 3.88, 36.96], [-8.59, 5.08, 36.68], [-3.74, 5.1, 36.17], [-5.35, 5.07, 36.14], [-8.79, 5.08, 35.07], [-1.54, 5.06, 35.04], [-5.52, 5.07, 34.52], [-3.61, 0.7, 34.26], [-3.63, 3.08, 34.26], [-3.34, 5.07, 33.91], [-6.74, 5.1, 32.85], [-2.05, 6.24, 32.56], [-2.02, 3.86, 32.56], [-4.53, 5.16, 32.1], [-8.56, 5.1, 31.86], [-1.33, 5.05, 31.74], [-4.77, 5.16, 30.47], [-6.41, 5.16, 30.59], [-1.47, 5.04, 30.17], [-4.19, 3.89, 29.69], [-4.19, 6.38, 29.54], [-8.28, 4.98, 29.75]], "largest_force_eV_per_A": 0.038}, "run_times": ["structure search with the learned potential PET-MAD and D3 (160 atoms): 552 s on 16 vCPUs (AMD EPYC).", "r²SCAN+rVV10 potentials and edges of a bulk crystal in our DFT code, 2 runs (4 to 12 atoms): 5 to 7 s each on 16 vCPUs (AMD EPYC).", "HSE06 band edges of a bulk crystal in our DFT code, 2 runs (4 to 12 atoms): 8 to 29 s each on 16 vCPUs (AMD EPYC, Intel Xeon).", "r²SCAN+rVV10 relaxation of a slab in our DFT code, 5 runs (40 to 160 atoms): 29 to 775 s each on 16 vCPUs (AMD EPYC).", "r²SCAN+rVV10 single point of a slab in our DFT code, 5 runs (40 to 160 atoms): 31 to 424 s each on 16 vCPUs (AMD EPYC)."]}